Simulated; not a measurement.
{"film": "amorphous In₂O₃ (in cells of 150 atoms)", "defect": "an oxygen vacancy", "series": "Oxygen vacancies in amorphous In₂O₃ (in cells of 150 atoms), from site to site", "method": "Plane-wave PAW DFT in our DFT code, at the one k-point (¼, ¼, ¼) and at the film's own fixed lattice. r²SCAN found the structures, with the middle of a smooth cutoff at 330 eV in the searches and then at 540 eV. HSE06, DD-PBE0 and HISS are single points at those structures, at 510 eV. DD-PBE0 has 1/ε∞ = 0.238 of exact exchange, by the film's calculated ε∞, and HISS is a double range-separated hybrid. An even number of electrons was relaxed without spin, and then tested for a lower magnetic state in r²SCAN, but in the hybrids only at saddles with a narrow gap. \"HSE06, relaxed\" is no single point, but has each structure converged again in HSE06. At each charge DFT relaxed starting structures about the site, and for a full shell that stayed there a learned potential proposed more. The lowest form at the site was taken, which needn't be the lowest in the cell. Where hops were searched, it then settled, step by step, into any lower minimum that it reaches with its electrons kept, either over less than 0.2 eV or, if that minimum is no hop away, by a way no higher than its lowest hop. Values are for the settled form unless they say otherwise. A vacancy lies at that O site of the perfect film which is left over when all O are matched to those by the least movement, so it can move while trapped electrons stay on some of the same metals. An ionised one often settles at another site, and its main level then includes that move. Annealing, which wasn't done, would let an ionised one find lower sites and the glass close up further about it, and so raise its levels. Where no other start held two electrons, some moved metals or an O by 1 to 3 Å to make room for them, and how fast such a form arises is unknown. A hop moves an O or H by over 1.5 Å to another site, or changes what an H is bonded to. It keeps any trapped electrons at every minimum and saddle on its way, and in r²SCAN has a barrier back of at least 0.15 eV. Its barrier is r²SCAN's highest saddle over the start, with no zero-point energy or correction for images. Where it has several, those within 0.1 eV of that one were tested too, and some lower ones, as where its prefactor is large. Its rate adds the waiting time over any of them that lengthens the wait by a quarter or more in some method. An untested one may still be the slowest. A rate is along that one way, and counts no time in any minimum but the start. A hop's end may fall further. A single hop may be undone, so these aren't the activation energies of diffusion. Climbing-image nudged elastic bands (NEBs) ran towards the likeliest neighbouring minima. A saddle was sought at each hump, and any that converged was relaxed down both sides, until saddles, or NEBs with no hump, joined the two ends, or a few rounds had run. The lowest hops found are given, with each sort of end in turn. Rates are from harmonic transition-state theory with quantum modes and no thermal expansion, times Skodje and Truhlar's tunnelling factor for a parabolic barrier. A prefactor is one saddle's rate divided by exp(−barrier/kT), so it includes the zero-point energy, which the barrier leaves out. Every method's rate has r²SCAN's prefactor, in which any other mode within 15 cm⁻¹ of zero counts as 15. The modes are the whole cell's, at the lower cutoff. Structures and charges are r²SCAN's. A metal counts as bonded to O and to H within 2.65 and 2.45 Å for In. A bond to O is broken or made if it passes that by 0.15 Å on both sides. Coordinates are in Å from the O, the vacant site, the H or the middle of two H.", "film's_making": "The film is modelled by 6 cubic and periodic cells of 150 atoms, with no surface and no hydrogen of their own. They're fully oxidised (In at +3), so no cation dopes them, and they have no carriers. A learned potential cooled each from a melt, at 30 K/ps from 1,900 to 700 K, at no pressure. 6 more of this film's cells were dropped for beginning to crystallise. r²SCAN relaxed the cells to zero pressure, though a cube keeps a shear stress, mostly of 1 to 2 GPa, and aged them: it put a vacancy (neutral, and +2) or a proton at each O, or a hydride beside each metal atom, relaxed, undid that and relaxed again, and kept forms that were over 0.04 eV lower with no O–O or metal–metal bond. A wider search can still find lower ones. A sputtered or ALD film isn't made so, and its structure may differ.", "known_errors": "A random sample of defects was repeated, across some tens of amorphous oxides of In or Sn with various other cations. At the same structures, 55 r²SCAN barriers differed in VASP by 0.04 eV (root mean square; 5% of their mean). Against the RPA at the same structures, 227 barriers differed by 14% of their mean in r²SCAN, 8% in HSE06, 7% in DD-PBE0 and 18% in HISS (root mean squares). On average r²SCAN's were 7% lower, and HISS's 7% higher. The following tests are of the same methods in amorphous In–Ga–Zn oxides, and not in this film. At 34 sites r²SCAN's search was repeated with twice the effort and another seed. Of their 50 lowest barriers, 37 stayed within 0.05 eV. The rest moved by a median of 24%, and three several-fold, mostly as the defect began in another form. At the full cutoff and with opposite finite differences, 12 hops' r²SCAN prefactors moved by 0.08 of a decade (root mean square; 20%), but the harmonic approximation itself wasn't tested. Converged again in cells eight times as large, in r²SCAN at the lower cutoff, 61 barriers moved by 0.10 eV (root mean square; 12% of their mean), and most where the defect rearranges the film widely. Nine more had saddles whose filled level lay over r²SCAN's conduction edge or within 0.3 eV of it, and at least four of those ionised. Even with their electrons kept at the defect, the nine fell by 25% on average (17% in HSE06 at those structures), and two by over 75%. ", "lab_check": "Nothing that this method gives for defects in this film has been checked against measurements. Against six measured amorphous oxides with Sn or Mg, HSE06's gaps were on average 31% too narrow, and HISS's and DD-PBE0's 12 and 15% off (root mean squares). What follows is of the same method in oxides of In, Ga and Zn alone. We found no measured barrier or rate that is known to be this defect's, so these values are unchecked. Models of films' anneals and transistors' drift that were built on like calculations have missed their tests against measurements.", "cell": {"atoms": "In60 O90", "side_Å": 12.49, "film's_density_g/cm³": 7.01}, "site": "cell 1, site 146 (In4), an O that was chosen at random, apart from its cell's others", "charges": [{"charge": "+2", "start": {"vacant_O_site_in_the_perfect_film,_which_isn't_the_chosen_one": {"its_metals_(and_how_many_O_each_has)": "In at 2.17 Å (6 O), In at 2.21 Å (6 O), In at 2.26 Å (6 O), In at 2.32 Å (6 O)", "Bader_charge_e": -1.3, "electron's_potential_energy_over_the_mean_at_O_eV": 0.47}}, "search": "24 relaxations at neighbouring places, 71 NEBs and 54 saddles", "hops": [{"hop": "the vacancy moves", "saddles_on_the_way": 3, "at_the_highest": "a rearrangement on the way", "film's_change": {"furthest_move": "O by 3.36 Å", "move_over_0.5_Å": "10 O and 4 In", "bonds_broken": "18 In–O", "bonds_made": "13 In–O"}, "saddle": {"its_unstable_mode_moves_most": "In", "moving_O's_metals": "In at 2.03 Å (5 O), In at 2.13 Å (6 O), In at 2.16 Å (6 O)", "atoms_within_3.5_Å_of_the_moving_O_xyz": "O 0.00 0.00 0.00; In -0.63 -1.25 1.48; In 0.05 1.75 -1.22; In 1.50 -1.14 -1.07; O 2.59 0.44 -0.06; O -1.95 1.02 -1.62; O 0.67 0.12 -2.69; O -2.06 0.44 1.80; O 1.04 -2.56 0.67; O -0.03 -2.42 -1.93; In -1.37 -0.90 -2.68; In -0.71 2.11 2.23; O 0.94 -0.83 2.90; In 2.47 0.20 1.98; O -0.78 3.07 0.36; In -3.26 0.42 -0.16; O 1.46 2.07 2.12", "imaginary_wavenumber_cm⁻¹": 22}, "end": {"metals_about_the_emptied_site": "In4"}, "end_over_the_start_eV": {"r²SCAN": 0.02, "HSE06": 0.19, "DD-PBE0": 0.17, "HISS": 0.44, "HSE06, relaxed": 0.23}, "barrier's_range_across_methods": {"eV": 0.25, "percent_of_their_mean": 29}, "zero-point_change_eV": -0.05, "rates": {"100 °C": {"prefactor_THz": 21.0, "log10_of_the_rate_per_second": {"r²SCAN": 3.3, "HSE06": 2.2, "DD-PBE0": 2.3, "HISS": 0.0}, "range_in_decades": 3.3}, "250 °C": {"prefactor_THz": 17.0, "log10_of_the_rate_per_second": {"r²SCAN": 6.1, "HSE06": 5.3, "DD-PBE0": 5.4, "HISS": 3.7}, "range_in_decades": 2.4}, "400 °C": {"prefactor_THz": 16.0, "log10_of_the_rate_per_second": {"r²SCAN": 7.7, "HSE06": 7.0, "DD-PBE0": 7.1, "HISS": 5.8}, "range_in_decades": 1.8}}, "notes": ["At the saddle, relaxing in HSE06 led to another structure, with a move of 0.6 Å, so that has no value."]}, {"hop": "the vacancy moves", "saddles_on_the_way": 1, "film's_change": {"furthest_move": "O by 2.94 Å", "move_over_0.5_Å": "7 O and 2 In", "bonds_broken": "11 In–O", "bonds_made": "9 In–O"}, "saddle": {"its_unstable_mode_moves_most": "O", "moving_O's_metals": "In at 2.02 Å (5 O), In at 2.04 Å (5 O), In at 2.14 Å (6 O)", "atoms_within_3.5_Å_of_the_moving_O_xyz": "O 0.00 0.00 0.00; In -1.05 0.24 1.71; In 1.64 1.16 -0.39; In -1.38 -1.19 -1.14; O -2.70 0.06 0.17; O -0.85 -2.49 0.68; O -1.14 2.44 -1.01; O 2.85 -0.22 0.50; O 0.27 -1.88 -2.25; O 1.50 0.87 -2.40; O 1.37 2.47 1.21; O 0.65 0.39 3.08; In -0.61 3.18 0.89", "imaginary_wavenumber_cm⁻¹": 55}, "end": {"metals_about_the_emptied_site": "In3"}, "end_over_the_start_eV": {"r²SCAN": -0.2, "HSE06": 0.0, "DD-PBE0": -0.02, "HISS": 0.27, "HSE06, relaxed": 0.05}, "barrier_eV": {"HSE06": 1.08, "DD-PBE0": 1.07, "HISS": 1.28}, "barrier's_range_across_methods": {"eV": 0.34, "percent_of_their_mean": 32}, "zero-point_change_eV": -0.06, "rates": {"100 °C": {"prefactor_THz": 27.0, "log10_of_the_rate_per_second": {"r²SCAN": 0.8, "HSE06": -1.2, "DD-PBE0": -1.0, "HISS": -3.9}, "range_in_decades": 4.7}, "250 °C": {"prefactor_THz": 22.0, "log10_of_the_rate_per_second": {"r²SCAN": 4.3, "HSE06": 2.9, "DD-PBE0": 3.1, "HISS": 1.0}, "range_in_decades": 3.3}, "400 °C": {"prefactor_THz": 20.0, "log10_of_the_rate_per_second": {"r²SCAN": 6.3, "HSE06": 5.2, "DD-PBE0": 5.3, "HISS": 3.7}, "range_in_decades": 2.6}}, "notes": ["At the saddle, a run in relaxed HSE06 failed."]}, {"hop": "the vacancy moves", "saddles_on_the_way": 2, "film's_change": {"furthest_move": "O by 2.63 Å", "move_over_0.5_Å": "10 O and 3 In", "bonds_broken": "12 In–O", "bonds_made": "8 In–O"}, "saddle": {"its_unstable_mode_moves_most": "O", "moving_O's_metals": "In at 2.05 Å (5 O), In at 2.05 Å (5 O), In at 2.32 Å (6 O)", "atoms_within_3.5_Å_of_the_moving_O_xyz": "O 0.00 0.00 0.00; In 0.60 -1.78 0.82; In -1.64 0.99 0.73; In 1.95 1.24 0.12; O 1.25 1.32 -1.82; O 2.43 -0.88 -0.39; In 1.31 -0.84 -2.19; O -2.27 1.09 -1.34; O -0.50 -1.17 2.56; O -2.70 -0.99 0.62; O -0.61 2.89 0.13; In -2.31 -1.13 -1.54; In -0.62 2.30 -2.02; O -0.68 -1.06 -2.90; O 2.24 0.93 2.12; O 0.31 -3.29 -0.63", "imaginary_wavenumber_cm⁻¹": 73}, "end": {"metals_about_the_emptied_site": "In4"}, "end_over_the_start_eV": {"r²SCAN": -0.17, "HSE06": -0.17, "DD-PBE0": -0.18, "HISS": -0.15, "HSE06, relaxed": -0.11}, "barrier_eV": {"HSE06": 1.34, "DD-PBE0": 1.32, "HISS": 1.55, "HSE06, relaxed": 1.37}, "barrier's_range_across_methods": {"eV": 0.35, "percent_of_their_mean": 26}, "zero-point_change_eV": -0.07, "rates": {"100 °C": {"prefactor_THz": 360.0, "log10_of_the_rate_per_second": {"r²SCAN": -1.7, "HSE06": -3.5, "DD-PBE0": -3.2, "HISS": -6.4, "HSE06, relaxed": -4.0}, "range_in_decades": 4.7}, "250 °C": {"prefactor_THz": 300.0, "log10_of_the_rate_per_second": {"r²SCAN": 2.9, "HSE06": 1.6, "DD-PBE0": 1.8, "HISS": -0.5, "HSE06, relaxed": 1.3}, "range_in_decades": 3.4}, "400 °C": {"prefactor_THz": 280.0, "log10_of_the_rate_per_second": {"r²SCAN": 5.4, "HSE06": 4.4, "DD-PBE0": 4.6, "HISS": 2.8, "HSE06, relaxed": 4.2}, "range_in_decades": 2.6}}}]}, {"charge": "0", "start": {"vacant_O_site_in_the_perfect_film": {"its_metals_(and_how_many_O_each_has)": "In at 2.06 Å (5 O), In at 2.16 Å (6 O), In at 2.25 Å (6 O), In at 2.35 Å (5 O)", "Bader_charge_e": -1.29, "electron's_potential_energy_over_the_mean_at_O_eV": -0.04}, "trapped_electrons": {"of_the_highest_filled_level": "In with 4 O has 17% (and gains 0.57 e), In with 4 O has 17% (and gains 0.54 e)", "closest_of_those_metals": "In–In at 2.68 Å, against 3.31 in the perfect film"}}, "search": "14 relaxations at neighbouring places, 5 NEBs and 7 saddles", "ionising": "It can give electrons to the conduction band. In r²SCAN the lowest such way found has its top 0.16 eV over the start. That is only an upper bound, and has no rate, since the band lies well over its true edge at this k-point.", "hops": "None with a converged saddle and its electrons trapped all the way was found within about 3.5 eV, which doesn't show that there is none.", "notes": ["The search went on past any minimum in which its electrons stayed on the same two metals, or in the same lone pair of a Sn, Sb or Ge, and counted that as its own site."]}], "note_on_the_runs": "A run of rough relaxations has up to four, with the time of all and the steps of the longest.", "run_times": ["rough r²SCAN relaxations of a search, in our DFT code, 11 runs (149 atoms): 159 to 1,635 s each on 4 vCPUs (AMD EPYC, Intel Xeon).", "rough r²SCAN bands, with their saddles and descents, in our DFT code, 76 runs (149 atoms): 130 to 3,620 s each on 4 vCPUs (AMD EPYC, Intel Xeon).", "r²SCAN saddle search and single point, in our DFT code, 5 runs (149 atoms): 282 to 666 s each on 8 vCPUs (Intel Xeon).", "single points in HSE06, DD-PBE0, HISS, with the search for lower states, in our DFT code, 6 runs (149 atoms): 35 to 50 s each on one H100.", "HSE06 saddle search and single point, in our DFT code, 2 runs (149 atoms): 31 to 89 s each on one H100.", "r²SCAN relaxation and single point, in our DFT code, 3 runs (149 atoms): 114 to 403 s each on 8 vCPUs (AMD EPYC, Intel Xeon).", "HSE06 relaxation and single point, in our DFT code, 3 runs (149 atoms): 20 to 29 s each on one H100.", "the whole cell's rough r²SCAN force constants, by finite differences, in our DFT code, 4 runs (149 atoms): 136 to 153 s each on one H100."]}